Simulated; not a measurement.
{"series": "Adsorption of compounds of Al on β-Si₃N₄(0001) with 6.0 F and 6.0 NH per nm², beyond DFT", "what_changes": "the ligands", "about": "These values are gathered from the members' own records, and the series may have further members that aren't given here. A pair of members is compared in the methods that have both. The methods disagree on it if two put it in opposite orders, each by more than any stated margin, and it's otherwise too close to tell if one is within that margin. Signs are counted likewise. A percentage is null where the mean size is within the margin. Agreement between methods doesn't show that they're right.", "quantities": [{"quantity": "adsorption energy, in eV", "methods_and_checks": ["Plane-wave PAW DFT, with one adsorbate in a periodic slab's cell. A learned potential proposed the poses, r²SCAN+rVV10 relaxed the best, and the other functionals took its lowest structure, which they relaxed again on metals and left as it was elsewhere, so another form may be lower in them. Each value is for the lowest structure found in which the adsorbate stays whole, counted from the clean slab and the free adsorbate, and is negative for binding. A member that reacted in every start, or in effect in its lowest structure, is missing. Reactions weren't searched for and no barrier was calculated, so a member with no remark on a lower product may be only metastable too. Members can also differ in their cell, as each one's coverage shows, and unlike surfaces in their slab's thickness and in how fully they're ended. The methods beyond DFT are single points on r²SCAN+rVV10's structures. The RPA takes the whole slab and PBEsol's orbitals, and rSE adds renormalised single excitations. A CCSD(T)-corrected value is RPA+rSE's on the slab, or failing that r²SCAN+rVV10's, plus CCSD(T)'s difference from it on a capped cluster."], "members": [{"member": "AlCl3", "note": "0.7 per nm²; Al bonded to the surface's F at 1.88 Å; counted from the monomer, though its vapour can be largely dimers; in r²SCAN+rVV10 its class is unchecked against measurements; in CCSD(T) its class is unchecked against measurements", "CCSD(T)-corrected": -0.99, "RPA+rSE": -0.98, "RPA": -0.87, "r²SCAN+rVV10": -1.08, "rev-vdW-DF2": -0.89, "RPBE-D3": -0.86, "HSE06-D3": -1.14, "ωB97M-V": -1.09}, {"member": "AlMe2Cl", "note": "0.7 per nm²; Al bonded to the surface's F at 1.97 Å, hydrogen-bonded; counted from the monomer, though its vapour can be largely dimers; in r²SCAN+rVV10 its class is unchecked against measurements; in CCSD(T) its class is unchecked against measurements", "CCSD(T)-corrected": -0.81, "RPA+rSE": -0.82, "RPA": -0.69, "r²SCAN+rVV10": -0.9, "rev-vdW-DF2": -0.75, "RPBE-D3": -0.72, "HSE06-D3": -0.97, "ωB97M-V": -0.92}, {"member": "AlMe3", "note": "0.7 per nm²; Al bonded to the surface's F at 2.06 Å; counted from the monomer, though its vapour can be largely dimers; the search also met a lower product of a reaction, at -0.95 eV in r²SCAN+rVV10; in r²SCAN+rVV10 its class is unchecked against measurements; in CCSD(T) its class is unchecked against measurements", "CCSD(T)-corrected": -0.64, "RPA+rSE": -0.66, "RPA": -0.53, "r²SCAN+rVV10": -0.73, "rev-vdW-DF2": -0.59, "RPBE-D3": -0.58, "HSE06-D3": -0.76, "ωB97M-V": -0.74}], "agreement": {"margin": 0.05, "all methods": {"on_each_member's_sign": {"agree": 3, "disagree": 0}, "on_each_pair's_order": {"agree": 3, "disagree": 0}}, "RPA+rSE against CCSD(T)-corrected": {"on_each_member's_sign": {"agree": 3, "disagree": 0}, "on_each_pair's_order": {"agree": 3, "disagree": 0}, "mean_difference": -0.00667, "mean_absolute_difference_as_percent_of_the_mean_size": 1.6, "mean_absolute_difference_in_changes_between_members_as_percent_of_their_mean_size": 8.6}, "RPA against CCSD(T)-corrected": {"on_each_member's_sign": {"agree": 3, "disagree": 0}, "on_each_pair's_order": {"agree": 3, "disagree": 0}, "mean_difference": 0.117, "mean_absolute_difference_as_percent_of_the_mean_size": 14.3, "mean_absolute_difference_in_changes_between_members_as_percent_of_their_mean_size": 2.9}, "r²SCAN+rVV10 against CCSD(T)-corrected": {"on_each_member's_sign": {"agree": 3, "disagree": 0}, "on_each_pair's_order": {"agree": 3, "disagree": 0}, "mean_difference": -0.09, "mean_absolute_difference_as_percent_of_the_mean_size": 11.1, "mean_absolute_difference_in_changes_between_members_as_percent_of_their_mean_size": 0.0}, "rev-vdW-DF2 against CCSD(T)-corrected": {"on_each_member's_sign": {"agree": 3, "disagree": 0}, "on_each_pair's_order": {"agree": 3, "disagree": 0}, "mean_difference": 0.07, "mean_absolute_difference_as_percent_of_the_mean_size": 8.6, "mean_absolute_difference_in_changes_between_members_as_percent_of_their_mean_size": 14.3}, "RPBE-D3 against CCSD(T)-corrected": {"on_each_member's_sign": {"agree": 3, "disagree": 0}, "on_each_pair's_order": {"agree": 3, "disagree": 0}, "mean_difference": 0.0933, "mean_absolute_difference_as_percent_of_the_mean_size": 11.5, "mean_absolute_difference_in_changes_between_members_as_percent_of_their_mean_size": 20.0}, "HSE06-D3 against CCSD(T)-corrected": {"on_each_member's_sign": {"agree": 3, "disagree": 0}, "on_each_pair's_order": {"agree": 3, "disagree": 0}, "mean_difference": -0.143, "mean_absolute_difference_as_percent_of_the_mean_size": 17.6, "mean_absolute_difference_in_changes_between_members_as_percent_of_their_mean_size": 11.4}, "ωB97M-V against CCSD(T)-corrected": {"on_each_member's_sign": {"agree": 3, "disagree": 0}, "on_each_pair's_order": {"agree": 3, "disagree": 0}, "mean_difference": -0.103, "mean_absolute_difference_as_percent_of_the_mean_size": 12.7, "mean_absolute_difference_in_changes_between_members_as_percent_of_their_mean_size": 2.9}}}]}